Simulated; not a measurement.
{"formula": "Ba4ZrSe6", "space_group": "R-3c", "property": "infrared spectrum", "method": {"name": "r²SCAN+rVV10, from the harmonic vibrations at Γ and the Born charges, with the response to a field in r²SCAN", "program": "dft", "known_error": "In our tests of r²SCAN on 200 measured infrared and Raman lines of 41 crystals, half of the frequencies were within 1.6% and nine in ten within 7%, soft ones worst, but no intensity was compared with a measurement."}, "notes": ["By symmetry, the optical modes are 4A1g + 10Eg, seen in Raman spectra alone; 6A2u + 11Eu, seen in infrared spectra alone; and 5A1u + 6A2g, seen in neither.", "Only a few kinds of bond are examined in naming a mode's motion, so it may also stretch others.", "The lines are at their harmonic, transverse frequencies. Stability away from Γ wasn't calculated. Intensities are areas, averaged over directions and for a mole of the formula as it's written. A relative one has the largest as 100, and is null where symmetry forbids the line. Brackets give the direction of the field that is absorbed. Only the main shares of the kinetic energy are given.", "The remaining notes are on the crystal's structure and ground state.", "The gap in r²SCAN+rVV10 is typically 20 to 30% too narrow, by our tests."], "structure": {"cell": {"a": 12.453, "c": 15.517}, "sites": [["Ba", "6a", 0, 0, 0.25], ["Ba", "18e", 0.3748, 0, 0.25], ["Zr", "6b", 0, 0, 0], ["Se", "36f", 0.0282, 0.1907, 0.3985]], "relaxed_in": "r²SCAN+rVV10", "starting_structure": "a guess, made by putting other elements into another crystal's structure, and relaxing or resizing it with learned potentials"}, "values": {"infrared_active_lines": 17, "strongest_line_cm-1": 100, "its_intensity_km_per_mol": 993, "total_intensity_km_per_mol": 3386, "highest_polar_longitudinal_frequency_cm-1": 224, "lines": [{"frequency_cm-1": 37, "symmetry": "Eg", "relative_intensity": null, "raman_active": true, "kinetic_energy": "Ba 66%, Se 34%"}, {"frequency_cm-1": 61, "symmetry": "A1g", "relative_intensity": null, "raman_active": true, "kinetic_energy": "Ba 82%, Se 18%"}, {"frequency_cm-1": 66, "symmetry": "Eu (⊥ c)", "relative_intensity": 0, "raman_active": false, "kinetic_energy": "Ba 58%, Se 25%, Zr 17%"}, {"frequency_cm-1": 66, "symmetry": "A2u (∥ c)", "relative_intensity": 0, "raman_active": false, "kinetic_energy": "Ba 57%, Se 37%"}, {"frequency_cm-1": 68, "symmetry": "Eu (⊥ c)", "relative_intensity": 3, "raman_active": false, "kinetic_energy": "Ba 82%"}, {"frequency_cm-1": 70, "symmetry": "A2g", "relative_intensity": null, "raman_active": false, "kinetic_energy": "Ba 87%"}, {"frequency_cm-1": 72, "symmetry": "Eu (⊥ c)", "relative_intensity": 0, "raman_active": false, "kinetic_energy": "Ba 68%, Se 22%"}, {"frequency_cm-1": 73, "symmetry": "Eg", "relative_intensity": null, "raman_active": true, "kinetic_energy": "Ba 97%"}, {"frequency_cm-1": 74, "symmetry": "A1u", "relative_intensity": null, "raman_active": false, "kinetic_energy": "Ba 75%, Se 16%"}, {"frequency_cm-1": 80, "symmetry": "A2g", "relative_intensity": null, "raman_active": false, "kinetic_energy": "Se 63%, Ba 37%"}, {"frequency_cm-1": 81, "symmetry": "Eg", "relative_intensity": null, "raman_active": true, "kinetic_energy": "Ba 89%"}, {"frequency_cm-1": 86, "symmetry": "Eu (⊥ c)", "relative_intensity": 2, "raman_active": false, "kinetic_energy": "Se 61%, Ba 32%"}, {"frequency_cm-1": 87, "symmetry": "A2u (∥ c)", "relative_intensity": 0, "raman_active": false, "kinetic_energy": "Ba 68%, Se 22%"}, {"frequency_cm-1": 89, "symmetry": "A2g", "relative_intensity": null, "raman_active": false, "kinetic_energy": "Ba 50%, Se 50%"}, {"frequency_cm-1": 92, "symmetry": "A1u", "relative_intensity": null, "raman_active": false, "kinetic_energy": "Se 87%"}, {"frequency_cm-1": 96, "symmetry": "A1g", "relative_intensity": null, "raman_active": true, "kinetic_energy": "Se 83%, Ba 17%", "motion": "turns ZrSe₆ groups"}, {"frequency_cm-1": 97, "symmetry": "Eg", "relative_intensity": null, "raman_active": true, "kinetic_energy": "Ba 86%"}, {"frequency_cm-1": 97, "symmetry": "A2u (∥ c)", "relative_intensity": 2, "raman_active": false, "kinetic_energy": "Ba 54%, Se 46%"}, {"frequency_cm-1": 100, "symmetry": "Eu (⊥ c)", "relative_intensity": 100, "raman_active": false, "kinetic_energy": "Ba 55%, Se 45%"}, {"frequency_cm-1": 104, "symmetry": "Eg", "relative_intensity": null, "raman_active": true, "kinetic_energy": "Se 95%", "motion": "turns ZrSe₆ groups"}, {"frequency_cm-1": 109, "symmetry": "A1u", "relative_intensity": null, "raman_active": false, "kinetic_energy": "Se 75%, Ba 20%"}, {"frequency_cm-1": 115, "symmetry": "Eg", "relative_intensity": null, "raman_active": true, "kinetic_energy": "Se 70%, Ba 30%"}, {"frequency_cm-1": 118, "symmetry": "Eu (⊥ c)", "relative_intensity": 1, "raman_active": false, "kinetic_energy": "Se 86%", "motion": "bends ZrSe₆ groups"}, {"frequency_cm-1": 119, "symmetry": "A2u (∥ c)", "relative_intensity": 58, "raman_active": false, "kinetic_energy": "Se 62%, Ba 38%"}, {"frequency_cm-1": 119, "symmetry": "A2g", "relative_intensity": null, "raman_active": false, "kinetic_energy": "Ba 82%, Se 18%"}, {"frequency_cm-1": 128, "symmetry": "Eu (⊥ c)", "relative_intensity": 0, "raman_active": false, "kinetic_energy": "Se 72%, Zr 15%", "motion": "bends ZrSe₆ groups"}, {"frequency_cm-1": 133, "symmetry": "Eg", "relative_intensity": null, "raman_active": true, "kinetic_energy": "Se 97%", "motion": "bends ZrSe₆ groups"}, {"frequency_cm-1": 134, "symmetry": "Eu (⊥ c)", "relative_intensity": 0, "raman_active": false, "kinetic_energy": "Se 87%", "motion": "bends ZrSe₆ groups"}, {"frequency_cm-1": 139, "symmetry": "A2u (∥ c)", "relative_intensity": 41, "raman_active": false, "kinetic_energy": "Se 73%, Zr 17%", "motion": "bends ZrSe₆ groups"}, {"frequency_cm-1": 140, "symmetry": "Eg", "relative_intensity": null, "raman_active": true, "kinetic_energy": "Se 86%", "motion": "bends ZrSe₆ groups"}, {"frequency_cm-1": 142, "symmetry": "Eu (⊥ c)", "relative_intensity": 13, "raman_active": false, "kinetic_energy": "Se 81%", "motion": "bends ZrSe₆ groups"}, {"frequency_cm-1": 151, "symmetry": "Eg", "relative_intensity": null, "raman_active": true, "kinetic_energy": "Se 97%", "motion": "stretches Zr–Se antisymmetrically"}, {"frequency_cm-1": 152, "symmetry": "A1g", "relative_intensity": null, "raman_active": true, "kinetic_energy": "Se 100%", "motion": "bends ZrSe₆ groups"}, {"frequency_cm-1": 156, "symmetry": "A2g", "relative_intensity": null, "raman_active": false, "kinetic_energy": "Se 59%, Ba 41%", "motion": "bends ZrSe₆ groups"}, {"frequency_cm-1": 158, "symmetry": "A1u", "relative_intensity": null, "raman_active": false, "kinetic_energy": "Se 92%", "motion": "bends ZrSe₆ groups"}, {"frequency_cm-1": 160, "symmetry": "Eu (⊥ c)", "relative_intensity": 75, "raman_active": false, "kinetic_energy": "Zr 67%, Se 30%", "motion": "stretches Zr–Se antisymmetrically"}, {"frequency_cm-1": 163, "symmetry": "Eg", "relative_intensity": null, "raman_active": true, "kinetic_energy": "Se 93%", "motion": "stretches Zr–Se antisymmetrically"}, {"frequency_cm-1": 185, "symmetry": "A2u (∥ c)", "relative_intensity": 20, "raman_active": false, "kinetic_energy": "Zr 59%, Ba 24%, Se 17%", "motion": "stretches Zr–Se antisymmetrically"}, {"frequency_cm-1": 190, "symmetry": "A2g", "relative_intensity": null, "raman_active": false, "kinetic_energy": "Se 98%", "motion": "stretches Zr–Se symmetrically"}, {"frequency_cm-1": 191, "symmetry": "Eu (⊥ c)", "relative_intensity": 24, "raman_active": false, "kinetic_energy": "Zr 53%, Se 38%", "motion": "stretches Zr–Se antisymmetrically"}, {"frequency_cm-1": 192, "symmetry": "A1u", "relative_intensity": null, "raman_active": false, "kinetic_energy": "Zr 69%, Se 30%", "motion": "stretches Zr–Se antisymmetrically"}, {"frequency_cm-1": 193, "symmetry": "A1g", "relative_intensity": null, "raman_active": true, "kinetic_energy": "Se 100%", "motion": "stretches Zr–Se symmetrically"}]}, "ground_state": {"method": "r²SCAN+rVV10", "program": "dft", "energy_above_hull_meV_per_atom": 0, "magnetic_order": "none"}, "notes_on_the_results": {"notes": ["The Born charges, as means over directions and each element's atoms, are 2.67 for Ba, 5.51 for Zr and −2.70 for Se. A line's dipole needn't follow from the mean Born charges, since their principal values run from 1.67 to 4.23 for Ba and from −3.76 to −2.09 for Se."]}, "run_times": {"this_property": ["r²SCAN+rVV10 finite-difference Γ-point phonons with their ground state (22 atoms, 3×3×3 k-mesh): 96 s on 16 vCPUs (AMD EPYC).", "r²SCAN DFPT permittivity and Born charges with their ground state (22 atoms, 3×3×3 k-mesh, further k-points of its own for the field's response): 30 s on 16 vCPUs (AMD EPYC).", "Together these used 34 vCPU-minutes."]}}